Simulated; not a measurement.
{"series": "Covers on the 1.24 nm (100) film of CoSi2 (fluorite) with both faces ending in Si", "what_changes": "the element on its upper face, at 7.1 atoms per nm²", "about": "These values are gathered from the members' own records, and the series may have further members that aren't given here. A pair of members is compared in the methods that have both. The methods disagree on it if two put it in opposite orders, each by more than any stated margin, and it's otherwise too close to tell if one is within that margin. Signs are counted likewise. A percentage is null where the mean size is within the margin. Agreement between methods doesn't show that they're right.", "quantities": [{"quantity": "the change in the ballistic conductance along [011], in % of the bare film's", "methods_and_checks": ["Plane-wave DFT in VASP, for perfect, free-standing cuts through the crystal, relaxed in r²SCAN, and scaled to each other method's lattice. The cover has one atom in each repeat of the bare film, or 7.1 per nm². It's perfectly ordered, so it changes the bands but scatters nothing. Its atoms lie 3.8 Å apart, in rows that are 3.8 Å apart and run at 0° to [011] and 45° to [001]. Sizes are nominal. The ballistic conductance counts the open channels at 300 K, and isn't a resistivity. It hasn't been checked against measurements."], "members": [{"member": "Cl", "r²SCAN": -3.0, "PBEsol": -5.0, "RPBE": -8.0}, {"member": "F", "r²SCAN": -3.0, "PBEsol": -4.0, "RPBE": -8.0}, {"member": "H", "r²SCAN": -3.0, "PBEsol": -5.0, "RPBE": -6.0}, {"member": "N", "r²SCAN": -30.0, "PBEsol": -32.0, "RPBE": -36.0}, {"member": "O", "note": "It has moments in r²SCAN, unlike the bulk in these runs. r²SCAN tends to overestimate a metal's moments, so they may be too large or spurious.", "r²SCAN": -32.0, "PBEsol": -28.0, "RPBE": -34.0}], "agreement": {"margin": 3.0, "all methods": {"on_each_member's_sign": {"agree": 2, "disagree": 0, "too_close_to_tell": 3}, "on_each_pair's_order": {"agree": 6, "disagree": 0, "too_close_to_tell": 4}}, "PBEsol against r²SCAN": {"on_each_member's_sign": {"agree": 2, "disagree": 0, "too_close_to_tell": 3}, "on_each_pair's_order": {"agree": 6, "disagree": 0, "too_close_to_tell": 4}, "mean_difference": -0.6, "mean_absolute_difference_as_percent_of_the_mean_size": 15.5, "mean_absolute_difference_in_changes_between_members_as_percent_of_their_mean_size": 15.3}, "RPBE against r²SCAN": {"on_each_member's_sign": {"agree": 2, "disagree": 0, "too_close_to_tell": 3}, "on_each_pair's_order": {"agree": 6, "disagree": 0, "too_close_to_tell": 4}, "mean_difference": -4.2, "mean_absolute_difference_as_percent_of_the_mean_size": 29.6, "mean_absolute_difference_in_changes_between_members_as_percent_of_their_mean_size": 11.8}}}, {"quantity": "the change in the ballistic conductance along [001], in % of the bare film's", "methods_and_checks": ["Plane-wave DFT in VASP, for perfect, free-standing cuts through the crystal, relaxed in r²SCAN, and scaled to each other method's lattice. The cover has one atom in each repeat of the bare film, or 7.1 per nm². It's perfectly ordered, so it changes the bands but scatters nothing. Its atoms lie 3.8 Å apart, in rows that are 3.8 Å apart and run at 0° to [011] and 45° to [001]. Sizes are nominal. The ballistic conductance counts the open channels at 300 K, and isn't a resistivity. It hasn't been checked against measurements."], "members": [{"member": "Cl", "r²SCAN": -15.0, "PBEsol": -15.0, "RPBE": -18.0}, {"member": "F", "r²SCAN": -14.0, "PBEsol": -15.0, "RPBE": -18.0}, {"member": "H", "r²SCAN": -16.0, "PBEsol": -18.0, "RPBE": -18.0}, {"member": "N", "r²SCAN": -34.0, "PBEsol": -34.0, "RPBE": -37.0}, {"member": "O", "note": "It has moments in r²SCAN, unlike the bulk in these runs. r²SCAN tends to overestimate a metal's moments, so they may be too large or spurious.", "r²SCAN": -39.0, "PBEsol": -37.0, "RPBE": -41.0}], "agreement": {"margin": 3.0, "all methods": {"on_each_member's_sign": {"agree": 5, "disagree": 0}, "on_each_pair's_order": {"agree": 6, "disagree": 0, "too_close_to_tell": 4}}, "PBEsol against r²SCAN": {"on_each_member's_sign": {"agree": 5, "disagree": 0}, "on_each_pair's_order": {"agree": 6, "disagree": 0, "too_close_to_tell": 4}, "mean_difference": -0.2, "mean_absolute_difference_as_percent_of_the_mean_size": 4.2, "mean_absolute_difference_in_changes_between_members_as_percent_of_their_mean_size": 13.0}, "RPBE against r²SCAN": {"on_each_member's_sign": {"agree": 5, "disagree": 0}, "on_each_pair's_order": {"agree": 7, "disagree": 0, "too_close_to_tell": 3}, "mean_difference": -2.8, "mean_absolute_difference_as_percent_of_the_mean_size": 11.9, "mean_absolute_difference_in_changes_between_members_as_percent_of_their_mean_size": 7.2}}}]}